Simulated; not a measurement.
{"material": "P6₃/mmc Ti₃SiC₂(10-12) on Fm-3m PbSe(100)", "family": "metals on semiconductors and insulators", "design": {"substrate": "PbSe", "film": "Ti3SiC2", "fit": 1}, "method": "One abrupt interface between two stoichiometric slabs in vacuum, at 0 K, with the film strained to the substrate. Indices are on the axes of each space group's standard setting. Each crystal was relaxed beforehand in r²SCAN+rVV10 in VASP. The learned potential PET-MAD ranked its faces and endings, and with D3 chose the arrangement, and but for magnetic metals and some other magnets set the film's thinning and inner displacements and each slab's far face, which DFT holds as they are. r²SCAN+rVV10 in our DFT code (PAW, 480 eV, dipole correction) relaxed up to 6 Å on each side of the interface, and the same atoms of each slab alone, for up to three pairs of endings. The values are those of the pair with the highest work of separation less the cost of its two cuts, which is the potential's less what the bare slabs gain in DFT. Band edges are those of the unstrained bulk crystals in HSE06, plus any spin–orbit shift, lined up by the atoms' potentials in each slab's middle, and followed to the interface along any field there. The spin–orbit shifts of PbSe are HSE06's own, on that build. They're how far the whole zone's edges move, against the mean potential, when the coupling is turned on.", "check_against_measurements": {"summary": "The barriers were compared with published measurements on 249 pairs, whatever face was measured and with a pair's two barriers related by its measured gap, and were 0.45 eV off for electrons and 0.53 for holes (root mean square), with the largest misses on wide gaps. Their differences between two substrates under one metal beat predicting none, though for electrons only narrowly without the gaps of over 5 eV, but those between two metals on one substrate didn't: they were 0.44 eV off against 0.38, though 70% of those measured at 0.2 eV or more had the right sign. The works were compared with those of 62 pairs, mostly from liquid drops on ceramics or glass and then raised by 28% (the median by which the solid metals' calculated surface energies exceed their liquids' measured surface tensions), and were 0.76 J/m² too high on average, most of all on nitrides, SiC and diamond, and their differences were worse than predicting none (1.04 against 0.54 J/m²). The dipole is unchecked. Where two metals' barriers were calculated to differ by 0.65 eV or more, the measured difference was typically a third of that, so a ranking of metals is the calculation's, and may not hold in real contacts. The 25 electron barriers that were calculated at 0.6 eV or less, with 1.5 eV or more for holes, were 0.5 eV too low on average. About a fifth of the library was added after this comparison: most of its magnets, ordered alloys and semimetals, every crystal of over 24 atoms, and those with Pr, Nd or a noble gas. Eleven electron barriers with those metals, seven of them Cr's, were then 0.77 eV off, or 0.43 without Cr on BN, which was 2.2 eV too low. Three more were stopped unfinished.", "properties": {"electron barrier": {"bar": "missed, with an error in a change of substrate of 0.63 eV, against a bar of 0.40 and 1.31 for predicting no change", "least_change_taken_as_resolved": "0.65 eV"}, "hole barrier": {"bar": "missed, with an error in a change of substrate of 0.80 eV, against a bar of 0.40 and 1.71 for predicting no change", "least_change_taken_as_resolved": "0.8 eV"}}, "failed": {"a barrier's change between two metals on one substrate": "an error of 0.44 eV, against a bar of 0.40 and 0.38 for predicting no change", "work of separation": "an error in a change of 1.04 J/m², against a bar of 0.45 and 0.54 for predicting no change"}}, "known_limit": "Against measurements of liquid metals on crystals with a gap, this method's works of separation did worse than predicting no change. They are those of ideal, clean faces, and can be many times the measured ones, above all on diamond, SiC and nitrides. Our DFT code often warns that a k-mesh, which is shifted off Γ, lacks the crystal's symmetry. For 107 bulk crystals with that warning, the HSE06 gaps were within 0.1 eV of VASP's. Its effect on the slabs is untested.", "warnings": ["Nothing tests how far the two crystals would react in time, or whether this interface could be grown. Other faces, endings or oxygen contents can give very different values."], "caution": "Some of these results are doubtful; see the notes after them.", "substrate": {"formula": "PbSe", "space_group": "Fm-3m", "lattice_lengths_A": [6.145, 6.145, 6.145], "face": "(100)", "cells_in_the_ending": 1, "outer_planes_before_relaxing": "PbSe, PbSe at 3.1 Å", "on_the_relaxed_bare_face": "each element's outermost atom lies at a depth of 0.0 Å for Se and 0.0 Å for Pb", "hse06_gap_eV": 0.15, "r2scan_rvv10_gap_without_spin_orbit_coupling_eV": 0.57, "spin_orbit_coupling_included": true, "bare_ionisation_energy_eV": 4.51, "bare_electron_affinity_eV": 4.36}, "film": {"formula": "Ti3SiC2", "space_group": "P6_3/mmc", "lattice_lengths_A": [3.066, 3.066, 17.651], "face": "(10-12)", "cells_in_the_ending": 1, "outer_planes_before_relaxing": "SiC, Ti at 0.3 Å, C at 0.8 Å, Ti₃ at 1.3 Å (the cut goes through a plane of TiSi₂C₂, and leaves it partly filled, with SiC)", "on_the_relaxed_bare_face": "each element's outermost atom lies at a depth of 0.0 Å for Si, 0.0 Å for C and 0.2 Å for Ti", "note": "The lattice lengths are the unstrained crystal's, and the bare levels the strained film's.", "bare_work_function_eV": 4.61}, "fit": "2 cells of Ti₃SiC₂(10-12) on 6 of PbSe(100), with [1-210] along [001], in 113.3 Å² and 216 atoms; the film is strained by +0.2% and +0.0% in the plane and +0.0% along its normal", "values": {"electron_barrier_eV": null, "hole_barrier_eV": null, "work_of_separation_J_per_m2": 1.13, "shortest_distance_across_A": 2.42, "interface_dipole_eV": null}, "standard_errors": {"electron_barrier_eV": null, "hole_barrier_eV": null, "interface_dipole_eV": null}, "definitions": {"electron_barrier_eV": "The substrate's conduction edge less the Fermi level.", "hole_barrier_eV": "The Fermi level less the substrate's valence edge.", "work_of_separation_J_per_m2": "The energy to part the interface into two relaxed slabs, with the film still strained.", "shortest_distance_across_A": "The shortest distance between an atom of the substrate and one of the film.", "interface_dipole_eV": "How far joining raises the film's levels against the substrate's, from where a common vacuum level puts them.", "standard_errors": "Rough allowances for tied endings, a field in a slab, charge in r²SCAN's bands or a semimetal's gap on the k-mesh. They aren't statistical, and leave out the method's own error."}, "search": ["the learned potential PET-MAD, with D3's dispersion, relaxed 32 placings of 2 pairs of endings, and has a work of separation of 1.35 J/m² for this one", "PbSe ends, before relaxing and in one cell of its face, in PbSe, PbSe at 3.1 Å", "Ti₃SiC₂ ends, before relaxing and in one cell of its face, in SiC, Ti at 0.3 Å, C at 0.8 Å, Ti₃ at 1.3 Å (the cut goes through a plane of TiSi₂C₂, and leaves it partly filled, with SiC)"], "other_endings": null, "bonding": "shortest distance across 2.42 Å (Si–Se, the film's atom first); contacts within 1.17 times their covalent radii and 0.7 Å of both atoms' shortest: Si–Se 0.9 per nm² at 2.42 Å, C–Pb 3.5 per nm² at 2.46–2.59 Å, Ti–Se 6.2 per nm² at 2.51–2.97 Å, Ti–Pb 6.2 per nm² at 2.90–3.56 Å", "structure": {"cell_A": [[4.345, 4.345, 0.0], [-13.036, 13.036, 0.0], [0.0, 0.0, 50.4]], "symbols": "Pb Se Pb Se Pb Se Pb Se Pb Se Pb Se Pb Se Pb Se Pb Se Pb Se Pb Se Pb Se Pb Se Pb Se Pb Se Pb Se Pb Se Pb Se Pb Se Pb Se Pb Se Pb Se Pb Se Pb Se Pb Se Pb Se Pb Se Pb Se Pb Se Pb Se Pb Se Pb Se Pb Se Pb Se Pb Se Pb Se Pb Se Pb Se Pb Se Pb Se Pb Se Pb Se Pb Se Pb Se Pb Se Pb Se Pb Se Pb Se C Si Ti C Ti Ti Ti Ti C Ti C Si Si C Ti C Ti Ti Ti Ti C Ti C Si Si C Ti C Ti Ti Ti Ti C Ti C Si Si C Ti C Ti Ti Ti Ti C Ti C Si Si C Ti C Ti Ti Ti Ti C Ti Si C C Si Ti C Ti Ti Ti Ti C Ti C Si Si C Ti C Ti Ti Ti Ti C Ti C Si Si C Ti C Ti Ti Ti Ti C Ti C Si Si C Ti C Ti Ti Ti Ti C Ti C Si Si C Ti C Ti Ti Ti Ti C Ti Si C", "substrate_atoms": 96, "positions_from_the_learned_potential_A": [[-6.52, 10.86, 7.21], [-4.35, 13.03, 7.19], [-4.35, 13.04, 10.09], [-6.52, 10.86, 10.1], [-6.52, 10.86, 13.3], [-4.35, 13.04, 13.3], [-4.35, 13.04, 16.37], [-6.52, 10.86, 16.37], [-6.52, 10.86, 19.44], [-4.35, 13.04, 19.44], [-4.35, 13.04, 22.51], [-6.52, 10.86, 22.51], [-6.51, 10.89, 25.47], [-8.66, 8.69, 25.39], [-4.27, 12.95, 30.11], [-6.94, 10.9, 30.33], [-6.52, 15.21, 7.21], [-8.69, 13.03, 7.19], [-8.69, 13.04, 10.09], [-6.52, 15.2, 10.1], [-6.52, 15.21, 13.3], [-8.69, 13.04, 13.3], [-8.69, 13.04, 16.37], [-6.52, 15.21, 16.37], [-6.52, 15.21, 19.44], [-8.69, 13.04, 19.44], [-8.69, 13.04, 22.51], [-6.52, 15.21, 22.51], [-6.47, 15.13, 25.54], [-8.74, 13.07, 25.45], [-8.77, 12.68, 28.88], [-6.02, 14.13, 28.23], [-2.18, 6.52, 7.21], [-0.0, 8.68, 7.19], [-0.0, 8.69, 10.09], [-2.18, 6.51, 10.1], [-2.17, 6.52, 13.3], [-0.0, 8.69, 13.3], [-0.0, 8.69, 16.37], [-2.17, 6.52, 16.37], [-2.17, 6.52, 19.44], [-0.0, 8.69, 19.44], [-0.0, 8.69, 22.51], [-2.17, 6.52, 22.51], [-2.19, 6.51, 25.45], [-0.05, 8.68, 25.62], [-4.62, 4.7, 28.44], [-2.42, 6.6, 28.43], [-2.18, 10.86, 7.21], [-4.35, 8.68, 7.19], [-4.35, 8.69, 10.09], [-2.18, 10.86, 10.1], [-2.17, 10.86, 13.3], [-4.35, 8.69, 13.3], [-4.35, 8.69, 16.37], [-2.17, 10.86, 16.37], [-2.17, 10.86, 19.44], [-4.35, 8.69, 19.44], [-4.35, 8.69, 22.51], [-2.17, 10.86, 22.51], [-2.3, 10.95, 25.62], [-4.44, 8.73, 25.71], [-4.29, 8.76, 29.11], [-2.41, 10.92, 28.78], [2.17, 2.17, 7.21], [-8.69, 17.37, 7.19], [4.34, 4.34, 10.09], [2.17, 2.17, 10.1], [2.17, 2.17, 13.3], [0.0, 0.0, 13.3], [0.0, 0.0, 16.37], [2.17, 2.17, 16.37], [2.17, 2.17, 19.44], [0.0, 0.0, 19.44], [0.0, 0.0, 22.51], [2.17, 2.17, 22.51], [-10.84, 15.15, 25.45], [0.01, 0.02, 25.51], [-7.95, 16.13, 29.24], [1.67, 2.24, 30.17], [2.17, 6.52, 7.21], [-0.0, 4.34, 7.19], [-0.0, 4.34, 10.09], [2.17, 6.51, 10.1], [2.17, 6.52, 13.3], [-0.0, 4.35, 13.3], [-0.0, 4.35, 16.37], [2.17, 6.52, 16.37], [2.17, 6.52, 19.44], [-0.0, 4.35, 19.44], [-0.0, 4.35, 22.51], [2.17, 6.52, 22.51], [-2.05, 2.07, 25.54], [-0.05, 4.37, 25.54], [0.11, 4.54, 28.9], [2.59, 5.95, 29.35], [-2.14, 3.76, 43.21], [-10.81, 12.43, 42.89], [-6.05, 14.19, 42.97], [-8.39, 10.02, 42.65], [0.53, 7.61, 42.36], [-4.14, 12.28, 42.0], [-1.03, 2.65, 42.03], [-8.87, 17.01, 41.87], [-6.36, 7.98, 41.67], [-2.2, 10.34, 41.1], [1.64, 6.51, 40.88], [-7.15, 15.29, 40.8], [-3.91, 5.53, 40.78], [0.29, 1.34, 40.83], [-8.86, 10.48, 40.56], [-4.66, 12.8, 40.04], [-2.18, 3.81, 39.67], [-6.88, 8.51, 39.54], [2.88, 5.26, 39.59], [-11.63, 13.25, 39.4], [-4.75, 8.54, 39.09], [-4.92, 6.54, 38.54], [-1.07, 2.69, 38.34], [-9.89, 11.51, 38.33], [-0.12, 8.25, 38.3], [-8.93, 17.07, 38.24], [-7.25, 11.05, 38.04], [-7.41, 9.04, 37.51], [1.62, 6.53, 37.19], [-3.1, 11.24, 37.03], [0.16, 1.46, 37.03], [-9.99, 13.77, 36.86], [-5.31, 6.92, 36.55], [-1.13, 9.26, 36.01], [0.57, 3.24, 35.82], [-6.07, 14.21, 35.72], [-2.85, 4.44, 35.8], [-11.65, 13.27, 35.71], [-7.78, 9.42, 35.52], [-3.61, 11.75, 34.99], [-1.07, 2.68, 34.68], [-5.83, 7.46, 34.51], [3.95, 4.18, 34.44], [-10.54, 12.16, 34.38], [-3.7, 7.51, 34.03], [-3.89, 5.5, 33.53], [0.01, 1.58, 33.2], [-8.94, 10.31, 33.39], [1.04, 7.32, 33.42], [-7.83, 15.99, 33.15], [-6.2, 10.0, 32.83], [-6.36, 7.99, 32.39], [2.62, 5.53, 32.08], [-2.06, 10.19, 31.99], [-11.66, 13.37, 32.0], [-8.79, 12.59, 31.83], [-4.29, 5.92, 31.46], [-0.07, 8.24, 31.21], [-1.85, 3.47, 30.89], [-10.42, 12.12, 30.8], [0.03, 5.93, 43.21], [-8.64, 14.61, 42.89], [-8.22, 12.02, 42.97], [-6.22, 12.19, 42.65], [-1.64, 5.44, 42.36], [-6.31, 10.11, 42.0], [1.14, 4.82, 42.03], [-11.04, 14.84, 41.87], [-4.18, 10.15, 41.67], [-4.38, 8.17, 41.1], [-0.54, 4.33, 40.88], [-9.32, 13.12, 40.8], [-1.73, 7.7, 40.78], [2.46, 3.51, 40.83], [-6.69, 12.66, 40.56], [-6.83, 10.63, 40.04], [-0.01, 5.98, 39.67], [-4.71, 10.68, 39.54], [0.71, 3.09, 39.59], [-9.46, 15.42, 39.4], [-2.58, 10.72, 39.09], [-2.75, 8.71, 38.54], [1.11, 4.87, 38.34], [-7.72, 13.68, 38.33], [-2.29, 6.08, 38.3], [-11.1, 14.9, 38.24], [-5.08, 13.22, 38.04], [-5.24, 11.21, 37.51], [-0.55, 4.35, 37.19], [-5.27, 9.06, 37.03], [2.33, 3.63, 37.03], [-7.82, 15.94, 36.86], [-3.14, 9.09, 36.55], [-3.29, 7.08, 36.02], [2.72, 5.39, 35.81], [-8.26, 12.06, 35.79], [-0.63, 6.64, 35.74], [-9.48, 15.44, 35.71], [-5.62, 11.57, 35.52], [-5.8, 9.6, 34.94], [1.06, 4.9, 34.61], [-3.66, 9.61, 34.51], [1.78, 2.01, 34.47], [-8.37, 14.34, 34.38], [-1.56, 9.67, 34.0], [-1.65, 7.61, 33.51], [2.21, 3.77, 33.2], [-6.52, 12.75, 33.41], [-1.39, 4.92, 33.42], [-10.0, 13.8, 33.16], [-3.97, 12.11, 33.0], [-4.19, 10.15, 32.39], [0.49, 3.28, 32.14], [-4.21, 8.01, 32.1], [-9.56, 15.47, 32.02], [-6.71, 14.86, 31.8], [-2.14, 8.1, 31.43], [-2.33, 6.12, 30.94], [0.09, 5.78, 31.79], [-8.3, 14.23, 30.81]], "relaxed_positions_A": [[-6.52, 10.86, 7.21], [-4.35, 13.03, 7.19], [-4.35, 13.04, 10.09], [-6.52, 10.86, 10.1], [-6.52, 10.86, 13.3], [-4.35, 13.04, 13.3], [-4.35, 13.04, 16.37], [-6.52, 10.86, 16.37], [-6.52, 10.86, 19.44], [-4.35, 13.04, 19.44], [-4.35, 13.04, 22.51], [-6.52, 10.86, 22.51], [-6.53, 10.92, 25.47], [-8.66, 8.71, 25.4], [-4.21, 12.97, 30.09], [-6.95, 10.94, 30.3], [-6.52, 15.21, 7.21], [-8.69, 13.03, 7.19], [-8.69, 13.04, 10.09], [-6.52, 15.2, 10.1], [-6.52, 15.21, 13.3], [-8.69, 13.04, 13.3], [-8.69, 13.04, 16.37], [-6.52, 15.21, 16.37], [-6.52, 15.21, 19.44], [-8.69, 13.04, 19.44], [-8.69, 13.04, 22.51], [-6.52, 15.21, 22.51], [-6.46, 15.11, 25.61], [-8.72, 13.06, 25.45], [-8.83, 12.7, 28.89], [-6.01, 14.15, 28.35], [-2.18, 6.52, 7.21], [-0.0, 8.68, 7.19], [-0.0, 8.69, 10.09], [-2.18, 6.51, 10.1], [-2.17, 6.52, 13.3], [0.0, 8.69, 13.3], [0.0, 8.69, 16.37], [-2.17, 6.52, 16.37], [-2.17, 6.52, 19.44], [0.0, 8.69, 19.44], [0.0, 8.69, 22.51], [-2.17, 6.52, 22.51], [-2.14, 6.49, 25.45], [-0.04, 8.69, 25.6], [-4.5, 4.73, 28.41], [-2.37, 6.62, 28.43], [-2.18, 10.86, 7.21], [-4.35, 8.68, 7.19], [-4.35, 8.69, 10.09], [-2.18, 10.86, 10.1], [-2.17, 10.86, 13.3], [-4.35, 8.69, 13.3], [-4.35, 8.69, 16.37], [-2.17, 10.86, 16.37], [-2.17, 10.86, 19.44], [-4.35, 8.69, 19.44], [-4.35, 8.69, 22.51], [-2.17, 10.86, 22.51], [-2.27, 10.96, 25.64], [-4.41, 8.75, 25.78], [-4.23, 8.8, 28.83], [-2.33, 10.95, 28.68], [2.17, 2.17, 7.21], [-8.69, 17.37, 7.19], [4.34, 4.34, 10.09], [2.17, 2.17, 10.1], [2.17, 2.17, 13.3], [0.0, 0.0, 13.3], [0.0, 0.0, 16.37], [2.17, 2.17, 16.37], [2.17, 2.17, 19.44], [0.0, 0.0, 19.44], [0.0, 0.0, 22.51], [2.17, 2.17, 22.51], [-10.82, 15.14, 25.44], [0.01, 0.01, 25.51], [-8.05, 16.2, 29.34], [1.66, 2.22, 30.2], [2.17, 6.52, 7.21], [-0.0, 4.34, 7.19], [-0.0, 4.34, 10.09], [2.17, 6.51, 10.1], [2.17, 6.52, 13.3], [0.0, 4.35, 13.3], [0.0, 4.35, 16.37], [2.17, 6.52, 16.37], [2.17, 6.52, 19.44], [0.0, 4.35, 19.44], [0.0, 4.35, 22.51], [2.17, 6.52, 22.51], [-2.04, 2.05, 25.58], [-0.02, 4.37, 25.51], [0.18, 4.34, 28.8], [2.62, 5.95, 29.13], [-2.15, 3.76, 43.24], [-10.82, 12.44, 42.92], [-6.05, 14.19, 43.0], [-8.4, 10.02, 42.68], [0.52, 7.61, 42.4], [-4.14, 12.28, 42.03], [-1.04, 2.65, 42.06], [-8.88, 17.02, 41.9], [-6.36, 7.98, 41.7], [-2.21, 10.34, 41.13], [1.63, 6.51, 40.91], [-7.16, 15.29, 40.83], [-3.92, 5.53, 40.81], [0.28, 1.34, 40.86], [-8.87, 10.49, 40.59], [-4.67, 12.8, 40.08], [-2.19, 3.81, 39.7], [-6.89, 8.51, 39.57], [2.87, 5.26, 39.62], [-11.64, 13.25, 39.44], [-4.76, 8.55, 39.12], [-4.93, 6.54, 38.57], [-1.08, 2.7, 38.37], [-9.9, 11.51, 38.36], [-0.12, 8.26, 38.33], [-8.94, 17.07, 38.27], [-7.26, 11.05, 38.08], [-7.42, 9.04, 37.54], [1.61, 6.53, 37.22], [-3.11, 11.24, 37.06], [0.15, 1.46, 37.06], [-10.0, 13.77, 36.9], [-5.32, 6.92, 36.58], [-1.14, 9.26, 36.05], [0.56, 3.24, 35.84], [-6.09, 14.21, 35.78], [-2.86, 4.45, 35.82], [-11.66, 13.27, 35.74], [-7.79, 9.41, 35.54], [-3.61, 11.74, 35.01], [-1.09, 2.7, 34.69], [-5.84, 7.45, 34.54], [3.95, 4.18, 34.49], [-10.55, 12.16, 34.39], [-3.72, 7.51, 34.04], [-3.87, 5.49, 33.55], [0.01, 1.58, 33.23], [-8.92, 10.32, 33.38], [1.03, 7.27, 33.36], [-7.83, 15.97, 33.18], [-6.21, 10.0, 32.88], [-6.36, 7.99, 32.42], [2.69, 5.44, 32.05], [-2.07, 10.19, 32.04], [-11.69, 13.34, 32.03], [-8.81, 12.6, 31.85], [-4.32, 5.93, 31.47], [-0.12, 8.26, 31.2], [-1.93, 3.37, 30.76], [-10.45, 12.13, 30.83], [0.03, 5.94, 43.24], [-8.64, 14.61, 42.92], [-8.23, 12.02, 43.0], [-6.23, 12.19, 42.68], [-1.65, 5.44, 42.4], [-6.32, 10.11, 42.03], [1.14, 4.82, 42.06], [-11.05, 14.84, 41.9], [-4.19, 10.15, 41.7], [-4.38, 8.17, 41.13], [-0.55, 4.34, 40.91], [-9.33, 13.12, 40.83], [-1.74, 7.7, 40.81], [2.45, 3.51, 40.86], [-6.7, 12.66, 40.59], [-6.84, 10.63, 40.08], [-0.02, 5.98, 39.7], [-4.72, 10.68, 39.57], [0.7, 3.09, 39.62], [-9.46, 15.42, 39.44], [-2.59, 10.72, 39.12], [-2.76, 8.71, 38.57], [1.1, 4.87, 38.37], [-7.73, 13.69, 38.36], [-2.3, 6.08, 38.33], [-11.11, 14.9, 38.27], [-5.08, 13.23, 38.08], [-5.24, 11.21, 37.54], [-0.56, 4.36, 37.22], [-5.28, 9.07, 37.06], [2.33, 3.63, 37.06], [-7.83, 15.95, 36.9], [-3.14, 9.09, 36.58], [-3.3, 7.08, 36.05], [2.72, 5.4, 35.83], [-8.27, 12.06, 35.84], [-0.65, 6.65, 35.78], [-9.49, 15.44, 35.74], [-5.62, 11.57, 35.54], [-5.81, 9.59, 34.98], [1.07, 4.9, 34.66], [-3.67, 9.62, 34.54], [1.77, 2.01, 34.51], [-8.38, 14.34, 34.4], [-1.56, 9.67, 34.03], [-1.68, 7.63, 33.53], [2.19, 3.77, 33.24], [-6.54, 12.72, 33.41], [-1.33, 4.94, 33.32], [-10.0, 13.79, 33.19], [-3.99, 12.12, 33.0], [-4.2, 10.15, 32.42], [0.46, 3.28, 32.14], [-4.24, 8.02, 32.11], [-9.55, 15.49, 32.04], [-6.71, 14.84, 31.81], [-2.17, 8.11, 31.45], [-2.34, 6.11, 30.97], [0.16, 5.76, 31.52], [-8.33, 14.25, 30.82]], "largest_force_eV_per_A": 0.064}, "notes_on_the_results": {"warnings": ["Spin–orbit coupling may close or invert PbSe's gap, so its edges may be out by a few tenths of an eV.", "The Fermi level has reached r²SCAN's own conduction band, whose carriers hold it back, so the barriers are less sure. The edges are read just behind the relaxed atoms.", "The joined cell has rearranged, moving an atom of Se in PbSe by 1.7 Å, and another search could end elsewhere.", "The comparison with measurements had no search of the whole zone, and took every spin–orbit shift from r²SCAN, so it doesn't test how the edges of PbSe are found here."], "why_null": "Values of electron_barrier_eV, hole_barrier_eV, interface_dipole_eV and other_endings that aren't known to be sound are left out."}, "run_times": ["structure search with the learned potential PET-MAD and D3 (216 atoms): 414 s on 16 vCPUs (AMD EPYC).", "r²SCAN+rVV10 potentials and edges of a bulk crystal in our DFT code (2 atoms): 4 s on 16 vCPUs (AMD EPYC).", "HSE06 band edges of a bulk crystal in our DFT code (2 atoms): 6 s on 16 vCPUs (AMD EPYC).", "r²SCAN+rVV10 relaxation of a slab in our DFT code, 2 runs (216 atoms): 988 to 1,431 s each on 60 vCPUs (Intel Xeon).", "r²SCAN+rVV10 single point of a slab in our DFT code, 2 runs (216 atoms): 348 to 475 s each on 60 vCPUs (AMD EPYC, Intel Xeon).", "r²SCAN+rVV10 relaxation of a slab in our DFT code, 3 runs (96 to 120 atoms): 152 to 386 s each on 16 vCPUs (AMD EPYC).", "r²SCAN+rVV10 single point of a slab in our DFT code, 3 runs (96 to 120 atoms): 125 to 155 s each on 16 vCPUs (AMD EPYC, Intel Xeon).", "HSE06 band edges of PbSe, at listed points and over the zone, in our DFT code (2 atoms): 9 s on 16 vCPUs (Intel Xeon).", "HSE06 band edges of PbSe over the zone, without and with spin–orbit coupling, each started from r²SCAN, in our DFT code (2 atoms): 41 s on 16 vCPUs (Intel Xeon)."]}